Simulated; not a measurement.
{"series": "Thermal ALD from Ni(dmap)2 and Al(C2H5)3", "what_changes": "the film or its face", "about": "These values are gathered from the members' own records, and the series may have further members that aren't given here. A pair of members is compared in the methods that have both. The methods disagree on it if two put it in opposite orders, each by more than any stated margin, and it's otherwise too close to tell if one is within that margin. Signs are counted likewise. A percentage is null where the mean size is within the margin. Agreement between methods doesn't show that they're right.", "quantities": [{"quantity": "the lowest temperature at which the precursor by itself goes on depositing its metal, or a carbide, nitride, oxide or phosphide of it, in K", "methods_and_checks": ["Our own mean-field simulations of thermal ALD on one face of the film, every 25 °C from 50 to 650 °C, with rate constants from plane-wave DFT: rev-vdW-DF2's structures and vibrations, and each functional's single points. Doses are 10 Pa of the precursor for 2 s and 100 Pa of each co-reactant for 10 s. optB88-vdW is close kin to rev-vdW-DF2, and RPBE has no dispersion, which can give a molecule a false barrier to landing. The model has only the film's own surface and buries free carbon only where a quantity says so, so it can miss the decomposition that ends a real window. It assumes that by-products never return, so that an uphill cycle can run, that a dose of Si or B limits itself, and that just one layer of a compound film can react in a cycle, and mixes freely. It also assumes that H and a co-reactant's own species don't crowd the precursor's, though in DFT's layers they do. Many windows rest on that, so a note gives rev-vdW-DF2's value with shared crowding where it differs. Each cycle has its own list of steps, whose choice can change a carbon-bearing precursor's growth hundreds of times, and decide whether there is any. A full layer can jam, since a step's products need their whole size in it, which can give a false lack of growth. Growth can be very sensitive to those sizes: making one residue 7% smaller cut one cycle's a hundredfold, and giving fragments that differ only in H their own sizes, in place of one, moved some onsets by over 200 K, in several functionals alike. Growth counts as the film's where it's near its composition, the precursor doesn't go on depositing with its residues, and no one foreign solid stays favoured, with over one atom a nm² of its foreign elements on the face, through all the doses (in unlimited growth, the precursor's) of the last cycle, or of most of the last ones where they swing. One usually is after some dose, so a real film may be impure. Growth doesn't count as self-limited where a longer dose of the precursor, or of a co-reactant with Al or Zn, was found to raise the deposit steeply, to several layers. All four functionals put every checked deposition from a halide, a carbonyl or RuO4 too far uphill, by about half of its enthalpy's mean size, so a lack of growth, or etching, may be false even where they agree. This model missed our pass mark against published processes (70% of each outcome right, and temperatures within 50 K, better than guessing their median and 75% in order). So did an earlier version, whose cases guided its changes. It ran at its own doses, on flat faces, and is fitted to no case, but wasn't built blind to any. Growth counted, self-limited or not, at any temperature that the paper tried, unless one foreign solid stayed favoured. The figures are rev-vdW-DF2's. Its new cases are too few for a pass. Of 6 processes that grew the metal, it grew it in 3, but all of those are just old cases with one more dose. In 6 that grew an oxide or a nitride, it grew no metal, but nothing else either. For 7 precursors, its temperatures of decomposition were a mean 219 K from the published ones (42% of the absolute temperature; +162 K with its sign), or 120 K (23%; +40 K) if their carbon can become graphite, against 85 K for guessing their median. Many of the published ones are only upper bounds, and one is disputed. On the old cases, which are no test of the changes, it grew the metal in 19 of the 24 that did (RPBE in 4, and rev-vdW-DF2 in 2 if every adsorbate crowds every other), and wrongly in 3 of the 11 that didn't. It was off by 78 K (16%; +58 K) in 18 lowest reported temperatures of growth, against 47 K for guessing, and by 267 K (50%; +255 K) in 8 of decomposition, or 126 K (24%; +37 K) with graphite, against 86 K. Temperatures outside 50 to 650 °C count as those ends, and without graphite 9 of the 15 precursors didn't decompose below 650 °C. Most of the processes that grew the metal burn the ligands of Ru, Rh or Ir, and none confirms the model's growth from a chloride, or of a silicide or an aluminide. The model also missed our pass mark on published processes for Co, Cu, Ni, Pt, W and four nitrides, with no silicide or aluminide among them. They were listed beforehand, but the model was then changed after runs on closely related cycles, and a few weren't calculated. In rev-vdW-DF2 it grew the metal in 13 of 15 that did (7 if every adsorbate crowds every other, and 4 in RPBE), though two of those were only a Cu precursor's own decomposition. The count stayed at 13 until more of nitrogen's steps were added, which made it 14, but that came after these results had been seen, so the gain is no test. It grew the metal in just 2 of 12 more that had been set aside as poorer tests. It grew a conducting nitride in 2 of 10 that did, and only from 450 °C. Of 28 that gave an oxide, another nitride or nothing, it wrongly grew the conductor in 11 (4 with that crowding), and nothing in 14. With O₂ or O₃ as the only co-reactant, all 12 processes of Co, Cu, Ni and W really gave oxides, but it gave the metal in 7. It was off by a mean 122 K (23% of the absolute temperature; +89 K with its sign) in 11 lowest reported temperatures of growth, most of all on the nitrides, against 79 K for guessing their median. In 11 temperatures of decomposition, many only bounds and none on Cu or Ni, it was off by 264 K (51%; +264 K), or 135 K (26%; +84 K) with graphite, against 66 K. Those figures count as 650 °C the 2 that didn't grow below that, and the 7 that didn't decompose (1 with graphite)."], "members": [{"member": "NiAl(100)", "note": "Perhaps lower in rev-vdW-DF2, r²SCAN+rVV10 and optB88-vdW. With shared crowding, 373 K. Any metal from the precursor by itself grows at this compound face's rates, though it would soon cover the face, so such growth may be false. As the precursor lands, a ligand already lets go of much of its hold on the metal, so its binding includes that, and its first barriers aren't those of the whole molecule. Whether a search finds such a form is partly chance, and can make similar precursors' binding differ by over 2 eV. The precursor's carbon has no sink in the model's main runs, so any that stays shuts the face, and limits the growth by assumption. A lack of deposition by the precursor alone, or a window's upper end, is therefore no sign that it's stable. In the other limit, if its carbon can also become graphite with no barrier, which may be too easy, the precursor alone first goes on depositing at 50 °C in rev-vdW-DF2. Only bare C atoms and chains become graphite, so any other fragments can jam the face, and delay that by over 100 K. Near or below the simulated amounts of O*, DFT's layers rebuild the face or react, so their saturation is unsure, and a real face may go on reacting.", "rev-vdW-DF2": 323.0, "r²SCAN+rVV10": 323.0, "optB88-vdW": 323.0, "RPBE": 398.0}, {"member": "NiAl(110)", "note": "No temperature can be given in RPBE. With shared crowding, 398 K. Any metal from the precursor by itself grows at this compound face's rates, though it would soon cover the face, so such growth may be false. The precursor's carbon has no sink in the model's main runs, so any that stays shuts the face, and limits the growth by assumption. A lack of deposition by the precursor alone, or a window's upper end, is therefore no sign that it's stable. In the other limit, if its carbon can also become graphite with no barrier, which may be too easy, the precursor alone first goes on depositing at 75 °C in rev-vdW-DF2. Only bare C atoms and chains become graphite, so any other fragments can jam the face, and delay that by over 100 K.", "rev-vdW-DF2": 348.0, "optB88-vdW": 398.0}, {"member": "Ni₂Al₃(10-11)", "note": "Any metal from the precursor by itself grows at this compound face's rates, though it would soon cover the face, so such growth may be false. As the precursor lands, a ligand already lets go of much of its hold on the metal, so its binding includes that, and its first barriers aren't those of the whole molecule. Whether a search finds such a form is partly chance, and can make similar precursors' binding differ by over 2 eV. The precursor's carbon has no sink in the model's main runs, so any that stays shuts the face, and limits the growth by assumption. A lack of deposition by the precursor alone, or a window's upper end, is therefore no sign that it's stable. In the other limit, if its carbon can also become graphite with no barrier, which may be too easy, the precursor alone first goes on depositing at 225 °C in rev-vdW-DF2. Only bare C atoms and chains become graphite, so any other fragments can jam the face, and delay that by over 100 K. Near or below the simulated amounts of O*, DFT's layers rebuild the face or react, so their saturation is unsure, and a real face may go on reacting.", "rev-vdW-DF2": 523.0, "r²SCAN+rVV10": 798.0, "optB88-vdW": 673.0, "RPBE": 473.0}]}, {"quantity": "the lowest temperature at which one dose of the precursor by itself leaves a C atom a nm² in broken ligands, in K", "methods_and_checks": ["Our own mean-field simulations of thermal ALD on one face of the film, every 25 °C from 50 to 650 °C, with rate constants from plane-wave DFT: rev-vdW-DF2's structures and vibrations, and each functional's single points. Doses are 10 Pa of the precursor for 2 s and 100 Pa of each co-reactant for 10 s. optB88-vdW is close kin to rev-vdW-DF2, and RPBE has no dispersion, which can give a molecule a false barrier to landing. The model has only the film's own surface and buries free carbon only where a quantity says so, so it can miss the decomposition that ends a real window. It assumes that by-products never return, so that an uphill cycle can run, that a dose of Si or B limits itself, and that just one layer of a compound film can react in a cycle, and mixes freely. It also assumes that H and a co-reactant's own species don't crowd the precursor's, though in DFT's layers they do. Many windows rest on that, so a note gives rev-vdW-DF2's value with shared crowding where it differs. Each cycle has its own list of steps, whose choice can change a carbon-bearing precursor's growth hundreds of times, and decide whether there is any. A full layer can jam, since a step's products need their whole size in it, which can give a false lack of growth. Growth can be very sensitive to those sizes: making one residue 7% smaller cut one cycle's a hundredfold, and giving fragments that differ only in H their own sizes, in place of one, moved some onsets by over 200 K, in several functionals alike. Growth counts as the film's where it's near its composition, the precursor doesn't go on depositing with its residues, and no one foreign solid stays favoured, with over one atom a nm² of its foreign elements on the face, through all the doses (in unlimited growth, the precursor's) of the last cycle, or of most of the last ones where they swing. One usually is after some dose, so a real film may be impure. Growth doesn't count as self-limited where a longer dose of the precursor, or of a co-reactant with Al or Zn, was found to raise the deposit steeply, to several layers. All four functionals put every checked deposition from a halide, a carbonyl or RuO4 too far uphill, by about half of its enthalpy's mean size, so a lack of growth, or etching, may be false even where they agree. This model missed our pass mark against published processes (70% of each outcome right, and temperatures within 50 K, better than guessing their median and 75% in order). So did an earlier version, whose cases guided its changes. It ran at its own doses, on flat faces, and is fitted to no case, but wasn't built blind to any. Growth counted, self-limited or not, at any temperature that the paper tried, unless one foreign solid stayed favoured. The figures are rev-vdW-DF2's. Its new cases are too few for a pass. Of 6 processes that grew the metal, it grew it in 3, but all of those are just old cases with one more dose. In 6 that grew an oxide or a nitride, it grew no metal, but nothing else either. For 7 precursors, its temperatures of decomposition were a mean 219 K from the published ones (42% of the absolute temperature; +162 K with its sign), or 120 K (23%; +40 K) if their carbon can become graphite, against 85 K for guessing their median. Many of the published ones are only upper bounds, and one is disputed. On the old cases, which are no test of the changes, it grew the metal in 19 of the 24 that did (RPBE in 4, and rev-vdW-DF2 in 2 if every adsorbate crowds every other), and wrongly in 3 of the 11 that didn't. It was off by 78 K (16%; +58 K) in 18 lowest reported temperatures of growth, against 47 K for guessing, and by 267 K (50%; +255 K) in 8 of decomposition, or 126 K (24%; +37 K) with graphite, against 86 K. Temperatures outside 50 to 650 °C count as those ends, and without graphite 9 of the 15 precursors didn't decompose below 650 °C. Most of the processes that grew the metal burn the ligands of Ru, Rh or Ir, and none confirms the model's growth from a chloride, or of a silicide or an aluminide. The model also missed our pass mark on published processes for Co, Cu, Ni, Pt, W and four nitrides, with no silicide or aluminide among them. They were listed beforehand, but the model was then changed after runs on closely related cycles, and a few weren't calculated. In rev-vdW-DF2 it grew the metal in 13 of 15 that did (7 if every adsorbate crowds every other, and 4 in RPBE), though two of those were only a Cu precursor's own decomposition. The count stayed at 13 until more of nitrogen's steps were added, which made it 14, but that came after these results had been seen, so the gain is no test. It grew the metal in just 2 of 12 more that had been set aside as poorer tests. It grew a conducting nitride in 2 of 10 that did, and only from 450 °C. Of 28 that gave an oxide, another nitride or nothing, it wrongly grew the conductor in 11 (4 with that crowding), and nothing in 14. With O₂ or O₃ as the only co-reactant, all 12 processes of Co, Cu, Ni and W really gave oxides, but it gave the metal in 7. It was off by a mean 122 K (23% of the absolute temperature; +89 K with its sign) in 11 lowest reported temperatures of growth, most of all on the nitrides, against 79 K for guessing their median. In 11 temperatures of decomposition, many only bounds and none on Cu or Ni, it was off by 264 K (51%; +264 K), or 135 K (26%; +84 K) with graphite, against 66 K. Those figures count as 650 °C the 2 that didn't grow below that, and the 7 that didn't decompose (1 with graphite)."], "members": [{"member": "NiAl(100)", "note": "Perhaps lower in optB88-vdW. With shared crowding, 373 K. Any metal from the precursor by itself grows at this compound face's rates, though it would soon cover the face, so such growth may be false. As the precursor lands, a ligand already lets go of much of its hold on the metal, so its binding includes that, and its first barriers aren't those of the whole molecule. Whether a search finds such a form is partly chance, and can make similar precursors' binding differ by over 2 eV. The precursor's carbon has no sink in the model's main runs, so any that stays shuts the face, and limits the growth by assumption. A lack of deposition by the precursor alone, or a window's upper end, is therefore no sign that it's stable. In the other limit, if its carbon can also become graphite with no barrier, which may be too easy, the precursor alone first goes on depositing at 50 °C in rev-vdW-DF2. Only bare C atoms and chains become graphite, so any other fragments can jam the face, and delay that by over 100 K. Near or below the simulated amounts of O*, DFT's layers rebuild the face or react, so their saturation is unsure, and a real face may go on reacting.", "rev-vdW-DF2": 398.0, "r²SCAN+rVV10": 423.0, "optB88-vdW": 323.0, "RPBE": 423.0}, {"member": "NiAl(110)", "note": "None up to 923 K in RPBE. With shared crowding, 423 K. Any metal from the precursor by itself grows at this compound face's rates, though it would soon cover the face, so such growth may be false. The precursor's carbon has no sink in the model's main runs, so any that stays shuts the face, and limits the growth by assumption. A lack of deposition by the precursor alone, or a window's upper end, is therefore no sign that it's stable. In the other limit, if its carbon can also become graphite with no barrier, which may be too easy, the precursor alone first goes on depositing at 75 °C in rev-vdW-DF2. Only bare C atoms and chains become graphite, so any other fragments can jam the face, and delay that by over 100 K.", "rev-vdW-DF2": 398.0, "r²SCAN+rVV10": 398.0}, {"member": "Ni₂Al₃(10-11)", "note": "None up to 923 K in RPBE. Any metal from the precursor by itself grows at this compound face's rates, though it would soon cover the face, so such growth may be false. As the precursor lands, a ligand already lets go of much of its hold on the metal, so its binding includes that, and its first barriers aren't those of the whole molecule. Whether a search finds such a form is partly chance, and can make similar precursors' binding differ by over 2 eV. The precursor's carbon has no sink in the model's main runs, so any that stays shuts the face, and limits the growth by assumption. A lack of deposition by the precursor alone, or a window's upper end, is therefore no sign that it's stable. In the other limit, if its carbon can also become graphite with no barrier, which may be too easy, the precursor alone first goes on depositing at 225 °C in rev-vdW-DF2. Only bare C atoms and chains become graphite, so any other fragments can jam the face, and delay that by over 100 K. Near or below the simulated amounts of O*, DFT's layers rebuild the face or react, so their saturation is unsure, and a real face may go on reacting.", "rev-vdW-DF2": 473.0, "r²SCAN+rVV10": 473.0, "optB88-vdW": 473.0}]}, {"quantity": "the lowest temperature at which the precursor by itself goes on depositing if its carbon can also become graphite with no barrier, in K", "methods_and_checks": ["Our own mean-field simulations of thermal ALD on one face of the film, every 25 °C from 50 to 650 °C, with rate constants from plane-wave DFT: rev-vdW-DF2's structures and vibrations, and each functional's single points. Doses are 10 Pa of the precursor for 2 s and 100 Pa of each co-reactant for 10 s. optB88-vdW is close kin to rev-vdW-DF2, and RPBE has no dispersion, which can give a molecule a false barrier to landing. The model has only the film's own surface and buries free carbon only where a quantity says so, so it can miss the decomposition that ends a real window. It assumes that by-products never return, so that an uphill cycle can run, that a dose of Si or B limits itself, and that just one layer of a compound film can react in a cycle, and mixes freely. It also assumes that H and a co-reactant's own species don't crowd the precursor's, though in DFT's layers they do. Many windows rest on that, so a note gives rev-vdW-DF2's value with shared crowding where it differs. Each cycle has its own list of steps, whose choice can change a carbon-bearing precursor's growth hundreds of times, and decide whether there is any. A full layer can jam, since a step's products need their whole size in it, which can give a false lack of growth. Growth can be very sensitive to those sizes: making one residue 7% smaller cut one cycle's a hundredfold, and giving fragments that differ only in H their own sizes, in place of one, moved some onsets by over 200 K, in several functionals alike. Growth counts as the film's where it's near its composition, the precursor doesn't go on depositing with its residues, and no one foreign solid stays favoured, with over one atom a nm² of its foreign elements on the face, through all the doses (in unlimited growth, the precursor's) of the last cycle, or of most of the last ones where they swing. One usually is after some dose, so a real film may be impure. Growth doesn't count as self-limited where a longer dose of the precursor, or of a co-reactant with Al or Zn, was found to raise the deposit steeply, to several layers. All four functionals put every checked deposition from a halide, a carbonyl or RuO4 too far uphill, by about half of its enthalpy's mean size, so a lack of growth, or etching, may be false even where they agree. This model missed our pass mark against published processes (70% of each outcome right, and temperatures within 50 K, better than guessing their median and 75% in order). So did an earlier version, whose cases guided its changes. It ran at its own doses, on flat faces, and is fitted to no case, but wasn't built blind to any. Growth counted, self-limited or not, at any temperature that the paper tried, unless one foreign solid stayed favoured. The figures are rev-vdW-DF2's. Its new cases are too few for a pass. Of 6 processes that grew the metal, it grew it in 3, but all of those are just old cases with one more dose. In 6 that grew an oxide or a nitride, it grew no metal, but nothing else either. For 7 precursors, its temperatures of decomposition were a mean 219 K from the published ones (42% of the absolute temperature; +162 K with its sign), or 120 K (23%; +40 K) if their carbon can become graphite, against 85 K for guessing their median. Many of the published ones are only upper bounds, and one is disputed. On the old cases, which are no test of the changes, it grew the metal in 19 of the 24 that did (RPBE in 4, and rev-vdW-DF2 in 2 if every adsorbate crowds every other), and wrongly in 3 of the 11 that didn't. It was off by 78 K (16%; +58 K) in 18 lowest reported temperatures of growth, against 47 K for guessing, and by 267 K (50%; +255 K) in 8 of decomposition, or 126 K (24%; +37 K) with graphite, against 86 K. Temperatures outside 50 to 650 °C count as those ends, and without graphite 9 of the 15 precursors didn't decompose below 650 °C. Most of the processes that grew the metal burn the ligands of Ru, Rh or Ir, and none confirms the model's growth from a chloride, or of a silicide or an aluminide. The model also missed our pass mark on published processes for Co, Cu, Ni, Pt, W and four nitrides, with no silicide or aluminide among them. They were listed beforehand, but the model was then changed after runs on closely related cycles, and a few weren't calculated. In rev-vdW-DF2 it grew the metal in 13 of 15 that did (7 if every adsorbate crowds every other, and 4 in RPBE), though two of those were only a Cu precursor's own decomposition. The count stayed at 13 until more of nitrogen's steps were added, which made it 14, but that came after these results had been seen, so the gain is no test. It grew the metal in just 2 of 12 more that had been set aside as poorer tests. It grew a conducting nitride in 2 of 10 that did, and only from 450 °C. Of 28 that gave an oxide, another nitride or nothing, it wrongly grew the conductor in 11 (4 with that crowding), and nothing in 14. With O₂ or O₃ as the only co-reactant, all 12 processes of Co, Cu, Ni and W really gave oxides, but it gave the metal in 7. It was off by a mean 122 K (23% of the absolute temperature; +89 K with its sign) in 11 lowest reported temperatures of growth, most of all on the nitrides, against 79 K for guessing their median. In 11 temperatures of decomposition, many only bounds and none on Cu or Ni, it was off by 264 K (51%; +264 K), or 135 K (26%; +84 K) with graphite, against 66 K. Those figures count as 650 °C the 2 that didn't grow below that, and the 7 that didn't decompose (1 with graphite)."], "members": [{"member": "NiAl(100)", "note": "Perhaps lower in rev-vdW-DF2, r²SCAN+rVV10 and optB88-vdW. With shared crowding, 373 K. Any metal from the precursor by itself grows at this compound face's rates, though it would soon cover the face, so such growth may be false. As the precursor lands, a ligand already lets go of much of its hold on the metal, so its binding includes that, and its first barriers aren't those of the whole molecule. Whether a search finds such a form is partly chance, and can make similar precursors' binding differ by over 2 eV. The precursor's carbon has no sink in the model's main runs, so any that stays shuts the face, and limits the growth by assumption. A lack of deposition by the precursor alone, or a window's upper end, is therefore no sign that it's stable. In the other limit, if its carbon can also become graphite with no barrier, which may be too easy, the precursor alone first goes on depositing at 50 °C in rev-vdW-DF2. Only bare C atoms and chains become graphite, so any other fragments can jam the face, and delay that by over 100 K. Near or below the simulated amounts of O*, DFT's layers rebuild the face or react, so their saturation is unsure, and a real face may go on reacting.", "rev-vdW-DF2": 323.0, "r²SCAN+rVV10": 323.0, "optB88-vdW": 323.0, "RPBE": 398.0}, {"member": "NiAl(110)", "note": "No temperature can be given in RPBE. With shared crowding, 398 K. Any metal from the precursor by itself grows at this compound face's rates, though it would soon cover the face, so such growth may be false. The precursor's carbon has no sink in the model's main runs, so any that stays shuts the face, and limits the growth by assumption. A lack of deposition by the precursor alone, or a window's upper end, is therefore no sign that it's stable. In the other limit, if its carbon can also become graphite with no barrier, which may be too easy, the precursor alone first goes on depositing at 75 °C in rev-vdW-DF2. Only bare C atoms and chains become graphite, so any other fragments can jam the face, and delay that by over 100 K.", "rev-vdW-DF2": 348.0, "optB88-vdW": 398.0}, {"member": "Ni₂Al₃(10-11)", "note": "With shared crowding, 523 K. Any metal from the precursor by itself grows at this compound face's rates, though it would soon cover the face, so such growth may be false. As the precursor lands, a ligand already lets go of much of its hold on the metal, so its binding includes that, and its first barriers aren't those of the whole molecule. Whether a search finds such a form is partly chance, and can make similar precursors' binding differ by over 2 eV. The precursor's carbon has no sink in the model's main runs, so any that stays shuts the face, and limits the growth by assumption. A lack of deposition by the precursor alone, or a window's upper end, is therefore no sign that it's stable. In the other limit, if its carbon can also become graphite with no barrier, which may be too easy, the precursor alone first goes on depositing at 225 °C in rev-vdW-DF2. Only bare C atoms and chains become graphite, so any other fragments can jam the face, and delay that by over 100 K. Near or below the simulated amounts of O*, DFT's layers rebuild the face or react, so their saturation is unsure, and a real face may go on reacting.", "rev-vdW-DF2": 498.0, "r²SCAN+rVV10": 523.0, "optB88-vdW": 498.0, "RPBE": 473.0}]}, {"quantity": "the width of the film's window of self-limited growth up to 400 °C, in K (25 for each temperature in it)", "methods_and_checks": ["Our own mean-field simulations of thermal ALD on one face of the film, every 25 °C from 50 to 650 °C, with rate constants from plane-wave DFT: rev-vdW-DF2's structures and vibrations, and each functional's single points. Doses are 10 Pa of the precursor for 2 s and 100 Pa of each co-reactant for 10 s. optB88-vdW is close kin to rev-vdW-DF2, and RPBE has no dispersion, which can give a molecule a false barrier to landing. The model has only the film's own surface and buries free carbon only where a quantity says so, so it can miss the decomposition that ends a real window. It assumes that by-products never return, so that an uphill cycle can run, that a dose of Si or B limits itself, and that just one layer of a compound film can react in a cycle, and mixes freely. It also assumes that H and a co-reactant's own species don't crowd the precursor's, though in DFT's layers they do. Many windows rest on that, so a note gives rev-vdW-DF2's value with shared crowding where it differs. Each cycle has its own list of steps, whose choice can change a carbon-bearing precursor's growth hundreds of times, and decide whether there is any. A full layer can jam, since a step's products need their whole size in it, which can give a false lack of growth. Growth can be very sensitive to those sizes: making one residue 7% smaller cut one cycle's a hundredfold, and giving fragments that differ only in H their own sizes, in place of one, moved some onsets by over 200 K, in several functionals alike. Growth counts as the film's where it's near its composition, the precursor doesn't go on depositing with its residues, and no one foreign solid stays favoured, with over one atom a nm² of its foreign elements on the face, through all the doses (in unlimited growth, the precursor's) of the last cycle, or of most of the last ones where they swing. One usually is after some dose, so a real film may be impure. Growth doesn't count as self-limited where a longer dose of the precursor, or of a co-reactant with Al or Zn, was found to raise the deposit steeply, to several layers. All four functionals put every checked deposition from a halide, a carbonyl or RuO4 too far uphill, by about half of its enthalpy's mean size, so a lack of growth, or etching, may be false even where they agree. This model missed our pass mark against published processes (70% of each outcome right, and temperatures within 50 K, better than guessing their median and 75% in order). So did an earlier version, whose cases guided its changes. It ran at its own doses, on flat faces, and is fitted to no case, but wasn't built blind to any. Growth counted, self-limited or not, at any temperature that the paper tried, unless one foreign solid stayed favoured. The figures are rev-vdW-DF2's. Its new cases are too few for a pass. Of 6 processes that grew the metal, it grew it in 3, but all of those are just old cases with one more dose. In 6 that grew an oxide or a nitride, it grew no metal, but nothing else either. For 7 precursors, its temperatures of decomposition were a mean 219 K from the published ones (42% of the absolute temperature; +162 K with its sign), or 120 K (23%; +40 K) if their carbon can become graphite, against 85 K for guessing their median. Many of the published ones are only upper bounds, and one is disputed. On the old cases, which are no test of the changes, it grew the metal in 19 of the 24 that did (RPBE in 4, and rev-vdW-DF2 in 2 if every adsorbate crowds every other), and wrongly in 3 of the 11 that didn't. It was off by 78 K (16%; +58 K) in 18 lowest reported temperatures of growth, against 47 K for guessing, and by 267 K (50%; +255 K) in 8 of decomposition, or 126 K (24%; +37 K) with graphite, against 86 K. Temperatures outside 50 to 650 °C count as those ends, and without graphite 9 of the 15 precursors didn't decompose below 650 °C. Most of the processes that grew the metal burn the ligands of Ru, Rh or Ir, and none confirms the model's growth from a chloride, or of a silicide or an aluminide. The model also missed our pass mark on published processes for Co, Cu, Ni, Pt, W and four nitrides, with no silicide or aluminide among them. They were listed beforehand, but the model was then changed after runs on closely related cycles, and a few weren't calculated. In rev-vdW-DF2 it grew the metal in 13 of 15 that did (7 if every adsorbate crowds every other, and 4 in RPBE), though two of those were only a Cu precursor's own decomposition. The count stayed at 13 until more of nitrogen's steps were added, which made it 14, but that came after these results had been seen, so the gain is no test. It grew the metal in just 2 of 12 more that had been set aside as poorer tests. It grew a conducting nitride in 2 of 10 that did, and only from 450 °C. Of 28 that gave an oxide, another nitride or nothing, it wrongly grew the conductor in 11 (4 with that crowding), and nothing in 14. With O₂ or O₃ as the only co-reactant, all 12 processes of Co, Cu, Ni and W really gave oxides, but it gave the metal in 7. It was off by a mean 122 K (23% of the absolute temperature; +89 K with its sign) in 11 lowest reported temperatures of growth, most of all on the nitrides, against 79 K for guessing their median. In 11 temperatures of decomposition, many only bounds and none on Cu or Ni, it was off by 264 K (51%; +264 K), or 135 K (26%; +84 K) with graphite, against 66 K. Those figures count as 650 °C the 2 that didn't grow below that, and the 7 that didn't decompose (1 with graphite)."], "members": [{"member": "NiAl(100)", "note": "Any metal from the precursor by itself grows at this compound face's rates, though it would soon cover the face, so such growth may be false. As the precursor lands, a ligand already lets go of much of its hold on the metal, so its binding includes that, and its first barriers aren't those of the whole molecule. Whether a search finds such a form is partly chance, and can make similar precursors' binding differ by over 2 eV. The precursor's carbon has no sink in the model's main runs, so any that stays shuts the face, and limits the growth by assumption. A lack of deposition by the precursor alone, or a window's upper end, is therefore no sign that it's stable. In the other limit, if its carbon can also become graphite with no barrier, which may be too easy, the precursor alone first goes on depositing at 50 °C in rev-vdW-DF2. Only bare C atoms and chains become graphite, so any other fragments can jam the face, and delay that by over 100 K. Near or below the simulated amounts of O*, DFT's layers rebuild the face or react, so their saturation is unsure, and a real face may go on reacting.", "rev-vdW-DF2": 0.0, "r²SCAN+rVV10": 0.0, "optB88-vdW": 0.0, "RPBE": 0.0}, {"member": "NiAl(110)", "note": "Any metal from the precursor by itself grows at this compound face's rates, though it would soon cover the face, so such growth may be false. The precursor's carbon has no sink in the model's main runs, so any that stays shuts the face, and limits the growth by assumption. A lack of deposition by the precursor alone, or a window's upper end, is therefore no sign that it's stable. In the other limit, if its carbon can also become graphite with no barrier, which may be too easy, the precursor alone first goes on depositing at 75 °C in rev-vdW-DF2. Only bare C atoms and chains become graphite, so any other fragments can jam the face, and delay that by over 100 K. ", "rev-vdW-DF2": 0.0, "r²SCAN+rVV10": 0.0, "optB88-vdW": 0.0, "RPBE": 0.0}, {"member": "Ni₂Al₃(10-11)", "note": "Any metal from the precursor by itself grows at this compound face's rates, though it would soon cover the face, so such growth may be false. As the precursor lands, a ligand already lets go of much of its hold on the metal, so its binding includes that, and its first barriers aren't those of the whole molecule. Whether a search finds such a form is partly chance, and can make similar precursors' binding differ by over 2 eV. The precursor's carbon has no sink in the model's main runs, so any that stays shuts the face, and limits the growth by assumption. A lack of deposition by the precursor alone, or a window's upper end, is therefore no sign that it's stable. In the other limit, if its carbon can also become graphite with no barrier, which may be too easy, the precursor alone first goes on depositing at 225 °C in rev-vdW-DF2. Only bare C atoms and chains become graphite, so any other fragments can jam the face, and delay that by over 100 K. At 125 °C in RPBE, where no growth is given, Ni starts to deposit within 200 more cycles, though perhaps not as the pure film. A functional was run so long at one temperature at most, so growth may start late at others too. In rev-vdW-DF2 at 150 to 200 and 400 °C a dose converts or removes nearly all of the main solid in the one layer within reach, so with a deeper reach it might go on. Near or below the simulated amounts of O*, DFT's layers rebuild the face or react, so their saturation is unsure, and a real face may go on reacting.", "rev-vdW-DF2": 0.0, "r²SCAN+rVV10": 0.0, "optB88-vdW": 0.0, "RPBE": 0.0}], "agreement": {"margin": 25.0, "all methods but RPBE": {"on_each_member's_sign": {"agree": 0, "disagree": 0, "too_close_to_tell": 3}, "on_each_pair's_order": {"agree": 0, "disagree": 0, "too_close_to_tell": 3}}, "all methods": {"on_each_member's_sign": {"agree": 0, "disagree": 0, "too_close_to_tell": 3}, "on_each_pair's_order": {"agree": 0, "disagree": 0, "too_close_to_tell": 3}}, "r²SCAN+rVV10 against rev-vdW-DF2": {"on_each_member's_sign": {"agree": 0, "disagree": 0, "too_close_to_tell": 3}, "on_each_pair's_order": {"agree": 0, "disagree": 0, "too_close_to_tell": 3}, "mean_difference": 0.0, "mean_absolute_difference_as_percent_of_the_mean_size": null, "mean_absolute_difference_in_changes_between_members_as_percent_of_their_mean_size": null}, "optB88-vdW against rev-vdW-DF2": {"on_each_member's_sign": {"agree": 0, "disagree": 0, "too_close_to_tell": 3}, "on_each_pair's_order": {"agree": 0, "disagree": 0, "too_close_to_tell": 3}, "mean_difference": 0.0, "mean_absolute_difference_as_percent_of_the_mean_size": null, "mean_absolute_difference_in_changes_between_members_as_percent_of_their_mean_size": null}, "RPBE against rev-vdW-DF2": {"on_each_member's_sign": {"agree": 0, "disagree": 0, "too_close_to_tell": 3}, "on_each_pair's_order": {"agree": 0, "disagree": 0, "too_close_to_tell": 3}, "mean_difference": 0.0, "mean_absolute_difference_as_percent_of_the_mean_size": null, "mean_absolute_difference_in_changes_between_members_as_percent_of_their_mean_size": null}}}]}